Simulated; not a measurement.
{"reaction": "SiH(CH3)3 + CH3C(O)OH → Si(CH3)3(OC(CH3)(O)) + H2", "what": "Protolysis in the gas: the CH3C(O)O of CH3C(O)OH takes the place of H on Si, and that leaves with its H.", "about": "One reaction of two uncharged molecules in the gas. The first is a precursor for atomic layer or chemical vapour deposition, a fragment of one or the product of its earlier exchanges, and the other a co-reactant, etchant, by-product or radical that it may meet. Such reactions run where doses overlap, and are only analogues of those on a surface. The reaction was listed by rule, so the same pair may react faster in another way, and its molecules may never have been made. Each is taken as a monomer, though some, such as BH3 and many of Al's, dimerise. Formulas show which atoms are joined, and no multiple bonds.", "method": {"program": "PySCF 2.15.1, in Gaussian basis sets with density fitting. Elements beyond Kr have scalar-relativistic core potentials, and lighter ones no relativity.", "search": "The learned potential OrbMol-v2 searched each molecule's shapes, conformers and spins. It sought the path from random guesses with the bonds half made, and by drawing the free molecules together, and followed each saddle down on both sides. Isomers of one complex are taken to interconvert freely.", "structures": "The lowest few forms of each molecule and the lowest path's saddles were relaxed in ωB97X-D3(BJ), in def2-TZVP with def2-SVP on C and H. So were that path's intermediates, and the reactants' complex and the deepest one where the potential binds them by over 34 kJ/mol, in one whole spin. That functional also gave the harmonic vibrations (by finite differences), the dipoles, the Mayer bond orders and the Hirshfeld charges, whose free atoms are spherical, spin-restricted Hartree–Fock ones.", "energies": "Single points on those structures in def2-TZVPD, with no counterpoise correction. ωB97M-V is the main method, and each molecule has the spin that is lowest in it. Open shells are unrestricted, and so is a singlet saddle, pair's complex or molecule with a partly filled d shell, where ωB97X-D3(BJ) finds that lower. Those states were tested for stability only in that functional, from which the others start. The d⁰ molecules of Cr, Ru and Os were tested too, unless a doubt says otherwise, but are taken as open shells only where all four functionals prefer that by 8 kJ/mol or more, since exact exchange favours it. Other singlet molecules are restricted and untested. r²SCAN has no exact exchange, and usually puts barriers too low. Spin–orbit coupling is left out, but for the levels of free O, OH and halogen atoms, which are from separate first-order PBE0 runs in our DFT code.", "CCSD(T)": "On restricted Hartree–Fock orbitals with a frozen core, in def2-TZVPP, plus MP2's change on going to def2-QZVPP. It isn't extrapolated to a complete basis. Transition metals' outer s and p shells, and the d shells of Ga to Br and In to I, are correlated in these valence bases with no counterpoise correction, which overbinds their saddles and complexes (by up to 26 kJ/mol, or 39%, in a few tests in MP2).", "thermal_terms": "Ideal gases at 1 bar, of rigid rotors with unscaled harmonic vibrations, each in one conformer. The entropy of modes under about 100 cm⁻¹ is damped by Grimme's formula. All the methods share these terms.", "rates": "Transition-state theory from the free reactants over each saddle, with Eckart's tunnelling. That is in series with their meeting, as hard spheres 5 Å across, and with the products' parting, by detailed balance with such a meeting (or for a single product, with its falling apart at kT/h). They're forward rates, in the limit of high pressure, with any complex in a steady state. An error of 10 kJ/mol changes one eightfold at 300 °C. The shared entropies' error can be tenfold too, and isn't in the spread."}, "known_errors": ["Against measurements on small molecules, ωB97M-V missed three of our five marks. Its reaction enthalpies are off by 7 kJ/mol on average (8%) in 27 cases with no transition metal, which passed, and by 20 (24%) in 14 with one, which missed. Its 16 rates of abstraction are off threefold on average, which passed. Its 12 other rates are off twentyfold, and their changes between like cases by 106%, which missed. The worst are its only two of transition metals: Ti(NMe2)4 with NH3 is ten million times too slow, for no known reason, and Fe(CO)4 with H2, which changes spin, 20,000 times too fast. Its 20 activation energies are off by 7 kJ/mol (42%), which missed. In that order CCSD(T), which lacks that Ti case, is off by 6%, 16%, elevenfold, eightfold and 21%. Four more cases have no calculated rate. Nearly all the rates are of silanes and germanes, and none is of Mo, W, Ru, Rh or Ir, nor of an exchange between centres, a silylation, an addition to an oxo or a transfer of O.", "In 47 random cases with a rate, most of them small, a separate search from other random starts gave one over ten times higher in 1 (2%), by 300,000 times, and over ten times lower in 2.", "DFT refines only the potential's lowest saddle for a stage, unless that fails. "], "molecules": {"SiH(CH3)3": {"spin": "singlet", "reacting_bonds": ["Si–H 1.49 Å, order 0.94"], "charges_e": ["Si +0.36"], "dipole_D": 0.64, "symmetry_number": 3}, "CH3C(O)OH": {"spin": "singlet", "reacting_bonds": ["H–O 0.97 Å, order 0.95"], "dipole_D": 1.77, "symmetry_number": 1}, "Si(CH3)3(OC(CH3)(O))": {"spin": "singlet", "reacting_bonds": ["Si–O 1.71 Å, order 0.94; summed over that group's 2 donor atoms, 1.00"], "charges_e": ["Si +0.45"], "dipole_D": 1.81, "symmetry_number": 1}, "H2": {"spin": "singlet", "reacting_bonds": ["H–H 0.76 Å, order 1.00"], "dipole_D": 0.0, "symmetry_number": 2}}, "reaction_enthalpy_at_298_K_kJ_mol": {"ωB97M-V": -98.4, "PW6B95-D3(BJ)": -95.8, "PBE0-D3(BJ)": -88.7, "r²SCAN-D4": -100.4, "CCSD(T)": -97.8, "range": "11.7 kJ/mol, 12% of their mean size", "signs": "agree"}, "of_which_zero_point_kJ_mol": -19.9, "reaction_entropy_at_298_K_J_mol_K": -44.9, "ωB97M-V_reaction_free_energy_at_1_bar_kJ_mol": {"100 °C": -81.3, "200 °C": -76.7, "300 °C": -72.4, "400 °C": -68.2}, "paths": [{"whole_spin": "singlet", "tries": 128, "path": "The lowest found. A lower one may exist.", "stages": [{"saddle_between": "the reactants' complex and the products' complex, by descents on the potential, whose saddle is like this one", "imaginary_mode_cm-1": "812i", "enthalpy_over_the_free_reactants_at_298_K_kJ_mol": {"ωB97M-V": 108.3, "PW6B95-D3(BJ)": 107.2, "PBE0-D3(BJ)": 99.3, "r²SCAN-D4": 88.2, "CCSD(T)": 115.2, "range": "27.0 kJ/mol, 26% of their mean size", "signs": "agree"}, "of_which_zero_point_kJ_mol": -7.1, "entropy_at_298_K_J_mol_K": -163.7, "parting": ["Si–H 1.74 Å, order 0.44", "H–O 1.31 Å, order 0.34"], "forming": ["Si–O 1.95 Å, order 0.61; summed over that group's 2 donor atoms, 0.65", "H–H 0.94 Å, order 0.50"], "other_bonds_between_the_two": ["Si–H 2.21 Å, order 0.14"], "charge_on_the_first_reactants_atoms_e": 0.04, "structure_Å": "C 0.00 0.00 0.00; H -0.47 -0.70 -0.71; H -0.67 0.16 0.86; H 0.92 -0.48 0.38; Si 0.44 1.60 -0.88; H 1.99 2.37 -1.09; C 0.96 0.93 -2.58; H 1.84 0.26 -2.51; H 0.13 0.33 -3.02; H 1.21 1.74 -3.28; C -0.93 2.81 -1.26; H -1.54 2.44 -2.09; H -0.51 3.79 -1.56; H -1.58 2.98 -0.39; C 1.21 3.93 2.60; H 0.18 4.29 2.79; H 1.40 3.10 3.30; H 1.92 4.75 2.76; C 1.28 3.43 1.19; O 0.69 2.33 0.92; O 1.90 4.10 0.31; H 1.96 3.18 -0.62"}]}], "rates": {"°C": [100, 200, 300, 400], "log10_rate_constant_cm3_per_molecule_and_s": {"ωB97M-V": [-30.0, -26.8, -24.7, -23.1], "PW6B95-D3(BJ)": [-29.9, -26.7, -24.6, -23.1], "PBE0-D3(BJ)": [-28.8, -25.8, -23.9, -22.4], "r²SCAN-D4": [-27.2, -24.6, -22.8, -21.6], "CCSD(T)": [-31.0, -27.6, -25.3, -23.7], "range": [3.8, 3.0, 2.5, 2.1]}, "ωB97M-V_log10_chance_per_collision": [-20.6, -17.4, -15.3, -13.9], "ωB97M-V_limited_at_300_°C_by": "a saddle", "ωB97M-V_tunnelling_factor_at_the_highest_saddle": [1.6, 1.3, 1.2, 1.1]}, "run_times": ["search over shapes, conformers and spins, with the learned potential OrbMol-v2, 4 runs (2 to 20 atoms): 12 to 62 s each on 4 vCPUs (AMD EPYC, Intel Xeon).", "ωB97X-D3(BJ) relaxations and vibrations, and single points in four functionals, in PySCF, 3 runs (2 to 14 atoms): 8 to 213 s each on 4 vCPUs (AMD EPYC).", "ωB97X-D3(BJ) relaxations and vibrations, and single points in four functionals, in PySCF (20 atoms): 860 s on 8 vCPUs (AMD EPYC).", "search for a reaction's path, with the learned potential OrbMol-v2, 2 runs (22 atoms): 626 to 951 s each on 16 vCPUs (AMD EPYC).", "ωB97X-D3(BJ) saddle search and vibrations, and single points in four functionals, in PySCF (22 atoms): 1,885 s on 8 vCPUs (AMD EPYC).", "CCSD(T) in a triple-zeta basis, and MP2 in that and a quadruple-zeta one, in PySCF, 2 runs (20 to 22 atoms): 3,474 to 6,197 s each on 32 vCPUs (AMD EPYC).", "CCSD(T) in a triple-zeta basis, and MP2 in that and a quadruple-zeta one, in PySCF, 2 runs (8 to 14 atoms): 94 to 525 s each on 8 vCPUs (AMD EPYC, Intel Xeon).", "CCSD(T) in a triple-zeta basis, and MP2 in that and a quadruple-zeta one, in PySCF (2 atoms): 4 s on 4 vCPUs (AMD EPYC)."]}